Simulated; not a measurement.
{"property": "segregation of a dopant, solute or vacancy to a planar fault", "host": "Ta", "host_structure": "bcc", "fault": "top of the slip by 1/2[1 -1 1] on (1 1 0)", "guest": "Cr on a site of Ta", "series": ["Guests on sites of Ta at the top of the slip by 1/2[1 -1 1] on (1 1 0) in bcc Ta"], "definition": "A segregation energy is that of the cell with the guest at a site, less that with it at the reference, 10.6 Å from the fault's middle. A negative one means that the fault binds the guest. The crystal has slipped by 0.50 of the vector, where its energy is highest, so a negative one lowers the barrier to slip.", "method": "r²SCAN, with plane waves and PAW, in a fixed periodic cell of 108 sites, in which the faults lie 21 Å apart and the guest 9.3 Å from its images. The learned potential PET-MAD, which knows no charge, relaxed 15 starts, with the guest or its neighbours pushed off each site. r²SCAN relaxed every atom, from each ideal site, keeping each start's symmetry, with each atomic plane's centre held sideways. The plane waves faded out smoothly about a cutoff of 480 eV, with Gaussian smearing of 0.2 eV, and energies are taken to zero width. It was relaxed on 4×3×1 k-points, and its energy is on 7×6×2 (generalised). The DFT code's search for lower electronic states ran on each final structure, on the coarser mesh, and included magnetic ones. PBEsol and RPBE repeated the main sites as single points on r²SCAN's structures, at 390 and 390 eV. The structures were scaled by 0.993 for PBEsol and 1.010 for RPBE, which brings the pure host to that functional's own volume. There is no spin–orbit coupling, and no vibration or temperature. Neighbours are listed out to 3.49 Å, or to 1.22 times the nearest one's distance if that is more.", "known_errors": "These segregation energies haven't been checked against measurements. Wider or longer cells, or denser k-meshes, moved the energies of ten substitutional solutes in nonmagnetic elemental metals by 0.005 eV (5%) on average, and at most by 0.02. Larger cells weren't tried in compounds. A search with three times the starts and no symmetry changed one of 13 cases drawn at random, none of them an interstitial, by over 0.01 eV. That was Ni in TiN, by 0.06, which can leave its site in several directions. A metal's expansion is an estimate, corrected by the finer mesh's stress and a guessed stiffness, and can differ by 0.05 Å from its relaxed structure's.", "doubts": ["Some of these results are doubtful; see the notes after them."], "segregation_energy_on_the_site_nearest_the_fault's_middle_eV": {"r2SCAN": 0.037, "PBEsol": 0.009, "RPBE": 0.006}, "agreement": "A method is within 0.01 of zero, so the sign is unsure. They span 0.031, or 179% of their mean size.", "lowest_site_near_the_fault": {"height_ang": -5.91, "segregation_energy_eV": {"r2SCAN": 0.016, "PBEsol": -0.024, "RPBE": -0.013}}, "sites": [{"height_ang": -1.24, "segregation_energy_eV": {"r2SCAN": 0.037, "PBEsol": 0.009, "RPBE": 0.006}, "r2SCAN": {"without_the_guest": {"neighbours_ang": "6 Ta at 2.863, 2 Ta at 2.870, 2 Ta at 3.305, 2 Ta at 3.312", "bader_charge_e": -0.02}, "neighbours_ang": "2 Ta at 2.747, 2 Ta at 2.756, 1 Ta at 2.838, 1 Ta at 2.845, 2 Ta at 2.886, 2 Ta at 3.232, 1 Ta at 3.318, 1 Ta at 3.323", "move_off_the_site_ang": 0.13, "bader_charge_e": -0.14, "moment_muB": 2.41, "segregation_on_the_coarser_mesh_eV": 0.051}}, {"height_ang": -3.59, "segregation_energy_eV": {"r2SCAN": 0.068, "PBEsol": 0.041, "RPBE": 0.041}, "r2SCAN": {"without_the_guest": {"neighbours_ang": "2 Ta at 2.848, 4 Ta at 2.862, 2 Ta at 2.870, 2 Ta at 3.292, 2 Ta at 3.305, 2 Ta at 3.312", "bader_charge_e": 0.02}, "neighbours_ang": "2 Ta at 2.804, 3 Ta at 2.834, 1 Ta at 2.838, 2 Ta at 2.856, 2 Ta at 3.277, 2 Ta at 3.303, 2 Ta at 3.321", "move_off_the_site_ang": 0.02, "bader_charge_e": -0.04, "moment_muB": 2.44, "segregation_on_the_coarser_mesh_eV": 0.073}}, {"height_ang": -5.91, "segregation_energy_eV": {"r2SCAN": 0.016, "PBEsol": -0.024, "RPBE": -0.013}, "r2SCAN": {"without_the_guest": {"neighbours_ang": "2 Ta at 2.848, 4 Ta at 2.862, 2 Ta at 2.867, 2 Ta at 3.292, 4 Ta at 3.307", "bader_charge_e": 0.01}, "neighbours_ang": "2 Ta at 2.813, 6 Ta at 2.832, 2 Ta at 3.288, 3 Ta at 3.306, 1 Ta at 3.309", "move_off_the_site_ang": 0.0, "bader_charge_e": -0.07, "moment_muB": 2.39, "segregation_on_the_coarser_mesh_eV": 0.022}}, {"height_ang": -8.25, "segregation_energy_eV": {"r2SCAN": 0.002}, "r2SCAN": {"without_the_guest": {"neighbours_ang": "6 Ta at 2.862, 2 Ta at 2.867, 6 Ta at 3.306", "bader_charge_e": 0.0}, "neighbours_ang": "8 Ta at 2.833, 4 Ta at 3.304, 2 Ta at 3.308", "move_off_the_site_ang": 0.0, "bader_charge_e": -0.07, "moment_muB": 2.48, "segregation_on_the_coarser_mesh_eV": 0.015}}, {"height_ang": -10.59, "role": "the reference", "stands_at_eV": 0.0, "r2SCAN": {"without_the_guest": {"neighbours_ang": "8 Ta at 2.862, 6 Ta at 3.305", "bader_charge_e": 0.0}, "neighbours_ang": "8 Ta at 2.833, 6 Ta at 3.304", "move_off_the_site_ang": 0.0, "bader_charge_e": -0.07, "moment_muB": 2.48}}], "change_in_the_fault's_energy_for_each_percent_of_those_sites_mJ_per_m2": {"about": "It's an estimate for dilute guests spread at random, with no segregation. One part sums the energies on the 6 atomic planes of Ta nearest the fault, and is uncertain by about 0.6, from the reference alone. The other is from the fault's own stress, as each per cent changes the lattice by −0.075%, taken as alike along all axes.", "r2SCAN": 4.2, "its_parts": {"from_the_sites": 5.0, "from_the_lattice": -0.9}}, "relaxation_volume_at_the_reference_from_the_cell's_pressure_r2SCAN_ang3": -4.1, "clean_fault_r2SCAN": {"energy_mJ_per_m2": 765, "expansion_along_the_normal_ang": 0.14, "volume_for_each_site_ang3": 18.17}, "perfect_crystal_r2SCAN": {"space_group": "Im-3m (229)", "unstrained_cell_to_which_the_indices_refer": {"a_ang": 3.305, "b_ang": 3.305, "c_ang": 3.305, "alpha": 90.0, "beta": 90.0, "gamma": 90.0}, "bulk_modulus_at_fixed_shape_and_sites_GPa": 200}, "structures_r2SCAN": {"about": "The atoms are those nearest the guest, in Å from it, with z along the fault's normal.", "cell_ang": [[7.633, -5.397, 0.0], [1.908, 10.794, 0.0], [-1.431, 0.0, 21.175]], "at_a_height_of_-1.24_ang": ["Cr 0.000 0.000 0.000", "Ta -0.937 2.578 0.136", "Ta 0.928 -2.581 0.133", "Ta 0.950 1.340 -2.212", "Ta -0.955 -1.342 -2.211", "Ta 2.836 0.009 0.099", "Ta -2.843 -0.012 0.097", "Ta -1.397 -0.010 2.526", "Ta 1.391 0.009 2.530", "Ta 1.907 -1.352 -2.231", "Ta -1.913 1.349 -2.230", "Ta 1.913 2.708 0.135", "Ta -1.921 -2.708 0.135", "Ta 0.478 2.737 2.619", "Ta -0.485 -2.744 2.618", "Ta 2.374 -2.708 2.593", "Ta -2.383 2.712 2.594", "Ta -0.003 -0.002 -4.546", "Ta -0.005 4.038 -2.205", "Ta -0.004 -4.039 -2.205", "Ta 3.813 1.351 -2.213", "Ta -3.822 -1.353 -2.213", "Ta -3.820 2.696 0.127", "Ta -4.262 -0.003 2.596", "Ta 3.336 2.698 2.613", "Ta -3.344 -2.701 2.612", "Ta -0.486 1.343 4.927", "Ta 0.480 -1.347 4.928"], "at_the_reference": ["Cr 0.000 0.000 0.000", "Ta 0.945 1.336 -2.310", "Ta -0.945 -1.336 2.310", "Ta 0.945 1.337 2.311", "Ta 2.832 -0.004 -0.001", "Ta -0.945 -1.337 -2.311", "Ta -2.832 0.004 0.001", "Ta -0.947 2.672 0.000", "Ta 0.947 -2.672 0.000", "Ta -1.908 1.350 2.334", "Ta -1.908 1.350 -2.335", "Ta 1.908 -1.350 2.335", "Ta 1.908 -1.350 -2.334", "Ta 1.910 2.700 0.000", "Ta -1.910 -2.700 0.000", "Ta 3.811 1.345 2.327", "Ta -3.811 -1.345 -2.327", "Ta -0.003 4.042 -2.327", "Ta 0.003 -4.042 2.327", "Ta 0.000 0.000 -4.665", "Ta 0.000 0.000 4.665", "Ta -0.002 4.042 2.328", "Ta 3.812 1.346 -2.328", "Ta -3.812 -1.346 2.328", "Ta 0.002 -4.042 -2.328", "Ta 3.816 -2.699 0.000"]}, "notes_on_the_results": {"doubts": ["In PBEsol the largest moments at the main sites are 0, 0, 0 and 0 μB, unlike r²SCAN's, so its energies are of another magnetic state.", "In RPBE the largest moments at the main sites are 1.17, 0.96, 0.99 and 0.83 μB, unlike r²SCAN's, so its energies are of another magnetic state."]}, "run_times": ["r²SCAN relaxation of the perfect crystal, in the DFT code (1 atoms): 18 s on 8 vCPUs (AMD EPYC).", "r²SCAN single points of the perfect crystal, in the DFT code (9 atoms): 131 s on 8 vCPUs (AMD EPYC).", "r²SCAN relaxations and single points along a slip, in the DFT code (9 atoms): 742 s on 16 vCPUs (AMD EPYC).", "a search of a guest's sites and forms on the learned potential PET-MAD (108 atoms): 21 s on 16 vCPUs (Intel Xeon).", "r²SCAN runs of the wide cell without a guest, in the DFT code, 2 runs (108 atoms): 646 to 974 s each on 16 vCPUs (AMD EPYC, Intel Xeon).", "r²SCAN relaxation and single point of a guest at one site, in the DFT code, 5 runs (108 atoms): 117 to 184 s each on one H100.", "PBEsol search for the perfect crystal's volume, in the DFT code (1 atoms): 7 s on 8 vCPUs (AMD EPYC).", "PBEsol single points on r²SCAN's structures, in the DFT code, 4 runs (108 atoms): 55 to 59 s each on one H100.", "RPBE search for the perfect crystal's volume, in the DFT code (1 atoms): 6 s on 8 vCPUs (AMD EPYC).", "RPBE single points on r²SCAN's structures, in the DFT code, 4 runs (108 atoms): 61 to 103 s each on one H100."]}